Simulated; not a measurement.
{"property": "how strain changes a point defect's energies", "host": "4H-SiC", "formula": "SiC", "defect": "F on a site of C paired with P on a site of Si", "symbol": "F_C–P_Si", "method": "Plane-wave PAW DFT, in a supercell of 400 sites with one k-point at Γ, Gaussian smearing of 0.01 eV and no symmetry, at 0 K and without vibrations, dispersion or spin–orbit coupling. Each charge starts from its own lowest site, structure and spin, which a search of many sites, rebonded shapes and random moves had found in r²SCAN and HSE06, without strain and with an older build. HSE06 relaxed the atoms to 0.005 eV/Å without strain, and to 0.01 at each strain of the series. DD-r²SCAN and r²SCAN each moved the atoms again, without strain. Each method has its own lattice and elastic constants, and its cutoff's middle is 510 eV in HSE06, 570 eV in DD-r²SCAN and 570 eV in r²SCAN. DD-r²SCAN is a dielectric-dependent global hybrid on r²SCAN, whose 15.1% of exact exchange is the inverse of r²SCAN's optical permittivity. G₀W₀ gives only the slope of the host's gap, on r²SCAN's orbitals and lattice and among 6×6×2 k-points. Each relaxed cell was searched for lower electronic states, with an open shell's net spin held. A strained one starts from the unstrained structure and magnetic order, so another form may come lower under strain. Dipoles come from the stress less the perfect supercell's, averaged over the defect's own symmetry. Charged formation energies have Kumagai and Oba's correction, with r²SCAN's static permittivity and its slope in the strain. Their dipoles take the band edge's own slope, in place of the program's estimated offset.", "known_error": "Against measurements, and as a share of their mean size, HSE06 missed the volumes of 12 dopants in Si, Ge, GaAs and diamond by 20% on average, the pressure shifts of 16 levels in Si, Ge, GaAs and InP by 19%, and the traceless dipoles of 6 defects in Si and diamond by 26%, with every clear sign right. Most of those levels' shifts are largely the band's own. No other host was checked, and so no oxide or nitride.", "definitions": "Strain and stress are positive in tension. The conventional cell's a lies along x and its b in the plane of x and y, and tensors are listed as xx, yy, zz, yz, xz and xy. The elastic dipole is minus the formation energy's slope in the strain, with the atoms' chemical potentials fixed. The relaxation volume is that energy's slope in the pressure, where 1 Å³ is 6.24 meV/GPa. It's the crystal's change of volume at a fixed number of sites. An atom's listed neighbours are only its nearest, and may leave out bonds that are over about a tenth longer. A charged defect's values depend on where its electrons go, and have the Fermi level tied to the valence band's top unless they name the conduction band. Where a strain splits either edge, dipoles and slopes take its mean, while the series takes the highest valence state and the lowest conduction one. Under biaxial strain the crystal is a film on the named plane with a free face, and under uniaxial stress a bar along the named direction with free sides, both by linear elasticity. Slopes are for the printed orientation under each equivalent plane or direction. The series takes at each sign the one that lowers the energy most, as if the defect could turn. Each charge is oriented and turned by itself, so the difference of two charges' printed slopes needn't be a level's. The values hold only for the printed form and its copies under the host's symmetry. Any form on an unlike site or along an unlike bond (basal instead of along c, or the reverse) wasn't strained, though it can lie close in energy and have slopes of the other sign.", "notes": ["By the search it can also take the charge +3, at which it wasn't strained.", "At a biaxial strain of -2% in HSE06, the charge +1 may have changed its form, as an atom moved 0.51 Å and its energy is 33 meV higher than the stresses account for.", "At a biaxial strain of -2% in HSE06, the charge 0 may have changed its form, as an atom moved 0.36 Å.", "At a biaxial strain of -1% in HSE06, the charge 0 may have changed its form, as an atom moved 0.35 Å.", "At a biaxial strain of +2% in HSE06, the charge 0 may have changed its form, as an atom moved 0.93 Å and its energy is 458 meV lower than the stresses account for.", "At a uniaxial strain of -1% in HSE06, the charge 0 may have changed its form, as an atom moved 0.35 Å."], "host_crystal": {"space_group": "P6_3mc", "a_b_c_Å": {"HSE06": [3.073, 3.073, 10.056], "DD-r²SCAN": [3.069, 3.069, 10.048], "r²SCAN": [3.078, 3.078, 10.077]}, "volume_per_atom_Å3": {"HSE06": 10.28, "DD-r²SCAN": 10.25, "r²SCAN": 10.33}, "bulk_modulus_GPa": {"HSE06": 232, "DD-r²SCAN": 235, "r²SCAN": 227}, "elastic_constants_in_HSE06_GPa": {"C11": 528, "C12": 115, "C13": 57, "C33": 577, "C44": 171, "C66": 207}, "band_gap_eV": {"HSE06": 3.15, "DD-r²SCAN": 3.51, "r²SCAN": 2.61}, "gap_under_pressure_meV_per_GPa": {"HSE06": 2.3, "DD-r²SCAN": 3.0, "r²SCAN": 2.3, "G₀W₀": 4.4}, "dipole_to_add_per_unit_charge_for_the_conduction_band_in_HSE06_eV": [-2.6, -2.6, 6.8, 0.0, 0.0, 0.0]}, "states": [{"charge": 2, "net_spin_μB": 0, "structure_in_HSE06": {"point_group_within_0.1_Å": "1", "in_words": "One P has 3 C at 1.83 to 1.86 Å, and lies on a site of Si, which in the perfect crystal has 4 neighbours at a mean 1.89 Å. One F has 2 Si at 1.82 to 1.85 Å, and lies 0.70 Å from a site of C, which in the perfect crystal has 4 neighbours at a mean 1.88 Å.", "nearest_atoms_Å": ["P 0.18 1.18 0.54", "F -0.18 -1.18 -0.54", "Si -1.60 -1.69 0.48", "C 1.65 2.04 -0.12", "C 0.14 1.17 2.37", "Si 0.08 -0.73 -2.32", "C -1.36 1.99 -0.12"]}, "Bader_charges_and_volumes_in_HSE06": "P +1.49 e and 11.7 Å³; F -0.99 e and 10.4 Å³; the perfect host's C -2.87 e and 16.3 Å³; the perfect host's Si +2.87 e and 4.3 Å³", "elastic_dipole_eV": {"HSE06": [6.3, 12.5, -2.0, 5.7, 2.4, 3.8], "DD-r²SCAN": [6.6, 12.3, -1.8, 5.9, 2.7, 4.3], "r²SCAN": [7.2, 12.3, -1.2, 5.6, 2.6, 4.2]}, "relaxation_volume_Å3": {"HSE06": 3.8, "DD-r²SCAN": 3.9, "r²SCAN": 4.3}, "relaxation_volume_with_the_Fermi_level_at_the_conduction_band_Å3": {"HSE06": 4.6, "DD-r²SCAN": 4.8, "r²SCAN": 5.0}, "slopes_of_the_formation_energy": {"meV_per_%_of_biaxial_strain": {"(0 0 1)": {"HSE06": -192, "DD-r²SCAN": -192, "r²SCAN": -197}}, "meV_per_%_of_strain_under_uniaxial_stress": {"[1 0 0]": {"HSE06": -39, "DD-r²SCAN": -43, "r²SCAN": -48}, "[1 1 0]": {"HSE06": -135, "DD-r²SCAN": -138, "r²SCAN": -138}, "[0 1 0]": {"HSE06": -55, "DD-r²SCAN": -49, "r²SCAN": -50}}}}, {"charge": 1, "net_spin_μB": 1, "structure_in_HSE06": {"point_group_within_0.04_Å": "1", "in_words": "One P has 3 C at 1.84 to 1.87 Å, and lies on a site of Si, which in the perfect crystal has 4 neighbours at a mean 1.89 Å. One F has 2 Si at 1.76 Å, and lies 0.84 Å from a site of C, which in the perfect crystal has 4 neighbours at a mean 1.88 Å. The largest moments, in μB, are 0.38 on Si.", "nearest_atoms_Å": ["P 1.12 0.33 0.59", "F -1.12 -0.33 -0.59", "Si -0.56 -0.54 -2.25", "Si -2.23 0.43 0.55", "C 2.62 -0.53 -0.05", "C 1.11 0.34 2.44", "C 1.09 2.08 -0.06", "Si -0.46 -2.50 0.62"]}, "Bader_charges_and_volumes_in_HSE06": "P +1.42 e and 11.8 Å³; F -1.00 e and 9.9 Å³", "elastic_dipole_eV": {"HSE06": [13.2, 8.5, 2.6, -1.1, 5.9, 0.7], "DD-r²SCAN": [13.5, 8.8, 2.6, -1.3, 6.1, 0.7], "r²SCAN": [13.5, 8.7, 2.9, -1.2, 5.8, 0.5]}, "relaxation_volume_Å3": {"HSE06": 5.6, "DD-r²SCAN": 5.6, "r²SCAN": 5.9}, "relaxation_volume_with_the_Fermi_level_at_the_conduction_band_Å3": {"HSE06": 5.9, "DD-r²SCAN": 6.1, "r²SCAN": 6.3}, "slopes_of_the_formation_energy": {"meV_per_%_of_biaxial_strain": {"(0 0 1)": {"HSE06": -212, "DD-r²SCAN": -218, "r²SCAN": -217}}, "meV_per_%_of_strain_under_uniaxial_stress": {"[1 0 0]": {"HSE06": -113, "DD-r²SCAN": -116, "r²SCAN": -116}, "[1 1 0]": {"HSE06": -77, "DD-r²SCAN": -80, "r²SCAN": -78}, "[0 1 0]": {"HSE06": -62, "DD-r²SCAN": -66, "r²SCAN": -67}}}}, {"charge": 0, "net_spin_μB": 0, "structure_in_HSE06": {"point_group_within_0.1_Å": "1", "in_words": "One P has 3 C at 1.84 to 1.87 Å, and lies on a site of Si, which in the perfect crystal has 4 neighbours at a mean 1.89 Å. One F lies between the sites, with 1 Si at 1.61 Å. A site of C, which in the perfect crystal has 4 neighbours at a mean 1.88 Å, is empty, with 2 Si at 1.78 to 1.83 Å, 1 P at 1.99 Å and 1 Si at 2.38 Å from its middle. The host's other largest moves are Si by 0.50 Å.", "nearest_atoms_Å": ["P 1.17 0.53 0.76", "F -0.74 -0.15 -0.78", "Si -0.48 -0.35 -2.35", "Si -1.93 0.26 0.75", "Si -0.64 -2.03 0.80", "C 1.17 0.54 2.60", "C 2.66 -0.33 0.06", "C 1.15 2.25 0.05"]}, "Bader_charges_and_volumes_in_HSE06": "P +1.40 e and 11.4 Å³; F -0.98 e and 9.6 Å³", "elastic_dipole_eV": {"HSE06": [5.3, -5.7, 24.0, -0.3, 5.3, 11.2], "DD-r²SCAN": [5.7, -4.5, 23.0, -1.2, 5.5, 11.3], "r²SCAN": [5.9, -4.6, 23.3, -0.9, 5.2, 10.9]}, "relaxation_volume_Å3": {"HSE06": 5.5, "DD-r²SCAN": 5.6, "r²SCAN": 5.8}, "slopes_of_the_formation_energy": {"meV_per_%_of_biaxial_strain": {"(0 0 1)": {"HSE06": 52, "DD-r²SCAN": 30, "r²SCAN": 29}}, "meV_per_%_of_strain_under_uniaxial_stress": {"[1 0 0]": {"HSE06": -46, "DD-r²SCAN": -50, "r²SCAN": -52}, "[1 1 0]": {"HSE06": -63, "DD-r²SCAN": -75, "r²SCAN": -70}, "[0 1 0]": {"HSE06": 171, "DD-r²SCAN": 160, "r²SCAN": 156}}}}], "levels": [{"transition": "(+2/+1)", "above_the_valence_band_eV": {"HSE06": 2.02, "DD-r²SCAN": 2.09, "r²SCAN": 1.58}, "growth_of_its_distance_from_the_valence_band_meV_per_GPa": {"HSE06": 11, "DD-r²SCAN": 11, "r²SCAN": 10}, "growth_of_its_distance_from_the_conduction_band_meV_per_GPa": {"HSE06": -9, "DD-r²SCAN": -8, "r²SCAN": -8}}, {"transition": "(+1/0)", "above_the_valence_band_eV": {"HSE06": 2.46, "DD-r²SCAN": 2.69, "r²SCAN": 2.13}, "growth_of_its_distance_from_the_valence_band_meV_per_GPa": {"HSE06": -1, "DD-r²SCAN": -1, "r²SCAN": 0}, "growth_of_its_distance_from_the_conduction_band_meV_per_GPa": {"HSE06": 3, "DD-r²SCAN": 3, "r²SCAN": 3}}], "agreement_of_the_methods": "Each of the defect's volumes and slopes has 3 methods. Of the 19 that aren't close to zero, they agree on every sign, and their range is a median 8% of the largest size. They agree on the order of the charges' volumes.", "series_in_HSE06": {"hydrostatic_pressure": {"volume_change_%": [-1.5, 0.0, 1.5], "pressure_GPa": [3.6, 0.0, -3.38], "band_gap_eV": [3.153, 3.146, 3.138], "charge_+2": {"change_in_formation_energy_meV": [83, 0, -85], "the_same_at_the_conduction_band_meV": [97, 0, -101], "mean_distance_from_P_to_its_3_nearest_C_Å": [1.83, 1.839, 1.848], "mean_distance_from_F_to_its_2_nearest_Si_Å": [1.833, 1.837, 1.842]}, "charge_+1": {"change_in_formation_energy_meV": [121, 0, -122], "the_same_at_the_conduction_band_meV": [128, 0, -130], "mean_distance_from_P_to_its_3_nearest_C_Å": [1.843, 1.852, 1.861], "mean_distance_from_F_to_its_2_nearest_Si_Å": [1.753, 1.76, 1.767]}, "charge_0": {"change_in_formation_energy_meV": [117, 0, -122], "mean_distance_from_P_to_its_3_nearest_C_Å": [1.845, 1.854, 1.863], "mean_distance_from_F_to_its_1_nearest_Si_Å": [1.607, 1.606, 1.603]}, "(+2/+1)_above_the_valence_band_eV": [2.056, 2.018, 1.981], "(+1/0)_above_the_valence_band_eV": [2.459, 2.464, 2.464]}, "biaxial_strain_on_(0 0 1)": {"strain_%": [-2.0, -1.0, 0.0, 1.0, 2.0], "stress_GPa": [-13.7, -6.58, 0.0, 6.06, 11.62], "volume_change_per_unit_strain": 1.8, "band_gap_eV": [2.986, 3.073, 3.146, 3.145, 3.042], "rise_of_the_valence_top_beyond_its_mean_slope_meV": [13, 3, 0, 64, 161], "charge_+2": {"change_in_formation_energy_meV": [330, 182, 0, -85, -132], "the_same_at_the_conduction_band_meV": [10, 35, 0, -87, -340], "mean_distance_from_P_to_its_3_nearest_C_Å": [1.819, 1.829, 1.839, 1.849, 1.859], "mean_distance_from_F_to_its_2_nearest_Si_Å": [1.823, 1.828, 1.837, 1.849, 1.861]}, "charge_+1": {"change_in_formation_energy_meV": [267, 186, 0, -173, -349], "the_same_at_the_conduction_band_meV": [107, 113, 0, -174, -453], "mean_distance_from_P_to_its_3_nearest_C_Å": [1.824, 1.841, 1.852, 1.861, 1.871], "mean_distance_from_F_to_its_2_nearest_Si_Å": [1.872, 1.757, 1.76, 1.766, 1.774]}, "charge_0": {"change_in_formation_energy_meV": [-226, -92, 0, 15, -638], "mean_distance_from_P_to_its_3_nearest_C_Å": [1.834, 1.843, 1.854, 1.865, 1.87], "mean_distance_from_F_to_its_1_nearest_Si_Å": [1.587, 1.588, 1.606, 1.633, 2.046]}, "(+2/+1)_above_the_valence_band_eV": [1.954, 2.022, 2.018, 1.93, 1.801], "(+1/0)_above_the_valence_band_eV": [1.97, 2.186, 2.464, 2.651, 2.175]}, "uniaxial_stress_along_[1 0 0]_unless_another_is_named": {"strain_%": [-1.0, 0.0, 1.0], "stress_GPa": [-5.12, 0.0, 4.87], "volume_change_per_unit_strain": 0.71, "band_gap_eV": [3.04, 3.146, 3.069], "rise_of_the_valence_top_beyond_its_mean_slope_meV": [55, 0, 50], "charge_+2": {"direction": ["[1 0 0]", null, "[1 1 0]"], "change_in_formation_energy_meV": [140, 0, -44], "the_same_at_the_conduction_band_meV": [-73, 0, -198], "mean_distance_from_P_to_its_3_nearest_C_Å": [1.834, 1.839, 1.842], "mean_distance_from_F_to_its_2_nearest_Si_Å": [1.854, 1.837, 1.842]}, "charge_+1": {"direction": ["[0 1 0]", null, "[1 0 0]"], "change_in_formation_energy_meV": [103, 0, -72], "the_same_at_the_conduction_band_meV": [-3, 0, -149], "mean_distance_from_P_to_its_3_nearest_C_Å": [1.845, 1.852, 1.854], "mean_distance_from_F_to_its_2_nearest_Si_Å": [1.759, 1.76, 1.764]}, "charge_0": {"direction": ["[0 1 0]", null, "[1 1 0]"], "change_in_formation_energy_meV": [-189, 0, -77], "mean_distance_from_P_to_its_3_nearest_C_Å": [1.847, 1.854, 1.857], "mean_distance_from_F_to_its_1_nearest_Si_Å": [1.588, 1.606, 1.617]}, "(+2/+1)_above_the_valence_band_eV": [1.981, 2.018, 1.989], "(+1/0)_above_the_valence_band_eV": [2.171, 2.464, 2.459]}}, "run_times": ["HSE06 relaxation and search for lower states of the perfect supercell, in the DFT code (400 atoms): 40 s on one H200.", "HSE06 relaxation and search for lower states, in the DFT code, 3 runs (400 atoms): 1,491 to 1,782 s each on 32 vCPUs (AMD EPYC 9755).", "HSE06 relaxations and searches for lower states under strain of the perfect supercell, in the DFT code, 3 runs (400 atoms): 72 to 78 s each on one H200.", "HSE06 relaxations and searches for lower states under strain of the perfect supercell, in the DFT code, 2 runs (400 atoms): 73 to 140 s each on one H100.", "HSE06 relaxations and searches for lower states under strain, in the DFT code, 3 runs (400 atoms): 6,783 to 16,489 s each on 32 vCPUs (AMD EPYC, Intel Xeon).", "HSE06 relaxation and search for lower states, in the DFT code (400 atoms): 62 s on one H100.", "DD-r²SCAN relaxation and search for lower states of the perfect supercell, in the DFT code (400 atoms): 55 s on one H200.", "DD-r²SCAN relaxation and search for lower states, in the DFT code, 3 runs (400 atoms): 64 to 81 s each on one H100.", "r²SCAN relaxation and search for lower states of the perfect supercell, in the DFT code (400 atoms): 135 s on 16 vCPUs (AMD EPYC).", "r²SCAN relaxation and search for lower states, in the DFT code, 3 runs (400 atoms): 162 to 273 s each on 16 vCPUs (AMD EPYC, Intel Xeon)."]}